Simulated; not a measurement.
{"subject": "Segregation of Ru to the Σ13 (510)[001] symmetric tilt boundary of Mo (bcc)", "series": ["Guests at the Σ13 (510)[001] symmetric tilt boundary of Mo (bcc), in which the guest changes", "Ru at the grain boundaries of Mo (bcc), in which the boundary changes", "Ru at the Σ13 (510)[001] symmetric tilt boundary of bcc metals, in which the host changes"], "method": "Plane-wave PAW r²SCAN, at a cutoff of 450 eV, with no spin–orbit coupling, zero-point energy or entropy. The periodic cell has 126 sites and one guest for every 0.76 nm² of the boundary, 9.3 Å from its images. Its size is fixed, and its second boundary, whose atoms are held, is 13.2 Å away. The learned potential PET-MAD proposed forms at the boundary from 22 starts. r²SCAN relaxed 7 of those forms, mostly the likeliest to be lowest. The perfect crystal, in a cell of 128 sites, was searched likewise. The starts had the guest both on sites and in holes, and an atom that it replaces goes to the perfect crystal. A guest beside a vacancy wasn't tried, and a large one may lie lower there. Relaxations ran to 0.015 eV/Å, looser than the program's default, on 6 k-points with a Gaussian smearing of 0.25 eV. Each energy is a single point on 30 k-points, at a smearing of 0.15 eV, with a search for lower electronic states, extrapolated to no smearing. In those the program solves a few k-points and interpolates to the rest, which isn't its default, and the search's trials take a coarser mesh. The other cells' meshes are about as dense. The other methods are such single points on r²SCAN's lowest structures, scaled to their own volume of Mo: PBEsol (360 eV, lengths × 0.9932) and RPBE (360 eV, lengths × 1.008). Neighbours are an element's atoms up to 1.25 times as far as its nearest. A segregation energy is a form's energy less that of the guest's lowest form in the perfect crystal, so a negative one means that the boundary binds it. Whether the guest would dissolve or precipitate isn't tested.", "known_errors": "In our tests on 14 cases in metals, twice the area moved the lowest segregation energy by 0.04 eV on average (6% of the mean size, and at most 0.20 eV), and the change in the work of separation by 0.05 eV on average (5% of the mean size, and at most 0.39 eV). Harder searches on other potentials found a form over 0.05 eV lower, in the bulk or at the boundary, in none of 40 random cases, and on the faces in 1 of 40.", "lab_check": "This sort missed its lab check, of segregation energies in metals. Differences between guests' enthalpies in one metal were off by 0.43 eV, or 139% of their measured size. The median of three of our higher-energy boundaries stood for a polycrystal. Ours is the lowest site's energy at 0 K, while a measurement is made hot, and averages over many sites.", "clean_boundary": {"method": "r²SCAN", "crystal": "bcc", "sigma": 13, "disorientation_deg": 22.62, "energy_J_m2": 1.951, "excess_volume_A": 0.21, "work_of_separation_J_m2": 4.9, "roomiest_hole_radius_A": 2.31, "roomiest_hole_radius_in_the_bulk_A": 1.76, "repeat_in_coincidence_cells": 1, "found_by": "A search of 3,068 trials on interatomic potentials, ranked by the learned PET-MAD, varied the grains' slide, the boundary's number of atoms and its repeat, at the crystal's composition. r²SCAN relaxed the lowest candidates, and this is the lowest of those that ended soundly, or the simplest that ties with it."}, "in_the_perfect_crystal": [{"form": "in place of Mo", "r²SCAN": {"site_without_the_guest": {"neighbours": "14 Mo at a mean 2.91 Å", "Voronoi_volume_A3": 15.6}, "guest_to_neighbours_A": {"Mo": [2.74, 2.74, 2.74, 2.74, 2.74, 2.74, 2.74, 2.74, 3.12, 3.12, 3.12, 3.12, 3.12, 3.12]}, "guest_Voronoi_volume_A3": 15.7, "largest_move_of_the_host_A": 0.03, "guest_Bader_charge_e": -0.86}}], "at_the_boundary": [{"form": "in place of Mo, 1.3 Å from the plane", "such_places_per_nm2": 7.9, "r²SCAN": {"site_without_the_guest": {"neighbours": "10 Mo at a mean 2.78 Å", "Voronoi_volume_A3": 16.1}, "guest_to_neighbours_A": {"Mo": [2.52, 2.59, 2.59, 2.61, 2.61, 2.75, 2.75, 2.88, 3.12, 3.13]}, "guest_Voronoi_volume_A3": 15.6, "largest_move_of_the_host_A": 0.1, "guest_Bader_charge_e": -0.88, "segregation_energy_eV": -0.91}}, {"form": "in place of Mo, on the plane (the tightest site)", "such_places_per_nm2": 3.95, "r²SCAN": {"site_without_the_guest": {"neighbours": "13 Mo at a mean 2.84 Å", "Voronoi_volume_A3": 15.0}, "guest_to_neighbours_A": {"Mo": [2.63, 2.63, 2.63, 2.63, 2.75, 2.75, 2.76, 2.76, 2.98, 2.98, 3.1, 3.14, 3.14]}, "guest_Voronoi_volume_A3": 15.0, "largest_move_of_the_host_A": 0.05, "guest_Bader_charge_e": -0.89, "segregation_energy_eV": -0.48}}, {"form": "in place of Mo, 2.2 Å from the plane", "such_places_per_nm2": 7.9, "r²SCAN": {"site_without_the_guest": {"neighbours": "12 Mo at a mean 2.89 Å", "Voronoi_volume_A3": 16.5}, "guest_to_neighbours_A": {"Mo": [2.6, 2.6, 2.67, 2.68, 2.87, 2.88, 2.89, 2.95, 2.96, 3.14, 3.14, 3.17]}, "guest_Voronoi_volume_A3": 16.3, "largest_move_of_the_host_A": 0.1, "guest_Bader_charge_e": -0.88, "segregation_energy_eV": -0.4}}, {"form": "in place of Mo, 3.0 Å from the plane", "such_places_per_nm2": 7.9, "r²SCAN": {"site_without_the_guest": {"neighbours": "14 Mo at a mean 2.90 Å", "Voronoi_volume_A3": 15.4}, "guest_to_neighbours_A": {"Mo": [2.67, 2.67, 2.69, 2.7, 2.77, 2.77, 2.79, 2.8, 2.95, 3.04, 3.05, 3.13, 3.14, 3.33]}, "guest_Voronoi_volume_A3": 15.5, "largest_move_of_the_host_A": 0.05, "guest_Bader_charge_e": -0.85, "segregation_energy_eV": -0.26}}, {"form": "in place of Mo, on the plane (the roomiest site)", "such_places_per_nm2": 3.95, "r²SCAN": {"site_without_the_guest": {"neighbours": "15 Mo at a mean 3.09 Å", "Voronoi_volume_A3": 18.9}, "guest_to_neighbours_A": {"Mo": [2.83, 2.85, 2.87, 2.87, 3.01, 3.02, 3.03, 3.04, 3.06, 3.08, 3.1, 3.12, 3.33]}, "guest_Voronoi_volume_A3": 18.8, "largest_move_of_the_host_A": 0.05, "guest_Bader_charge_e": -0.65, "segregation_energy_eV": -0.24}}, {"form": "in place of Mo, 1.6 Å from the plane", "such_places_per_nm2": 7.9, "r²SCAN": {"site_without_the_guest": {"neighbours": "14 Mo at a mean 2.93 Å", "Voronoi_volume_A3": 16.0}, "guest_to_neighbours_A": {"Mo": [2.64, 2.64, 2.71, 2.72, 2.84, 2.85, 2.91, 2.91, 2.93, 3.13, 3.13, 3.19, 3.19, 3.25]}, "guest_Voronoi_volume_A3": 16.1, "largest_move_of_the_host_A": 0.08, "guest_Bader_charge_e": -0.82, "segregation_energy_eV": -0.2}}], "lowest_form": {"segregation_energy_eV": {"r²SCAN": -0.91, "PBEsol": -0.82, "RPBE": -0.81}, "agreement": "The methods agree on the sign. In r²SCAN, PBEsol and RPBE the boundary binds the guest. They span 0.10 eV, or 11% of the largest."}, "cohesion": {"method": "The cell is parted at the weakest cut that was found for the clean boundary (others may be as weak) by 13 Å of vacuum, with a dipole correction, and relaxed. The change in the work of separation is the guest's energy on the faces less that in its lowest form at the boundary (Rice and Wang's measure), so a positive one strengthens it and a negative one embrittles it. This is ideal brittle parting, with no plasticity, and it matters only as far as the guest gathers there. r²SCAN relaxed 3 of the potential's forms on the faces.", "lab_check": "This sort passed its lab check, of the sign of a guest's effect on cohesion in metals. Most of those measurements are loose, and the size of the change is unchecked.", "with_the_guest_in_its_lowest_form_on_or_just_under_either_face": {"form": "in place of Mo, 0.7 Å beneath the outermost plane of a face, though open to the vacuum", "r²SCAN": {"site_without_the_guest": {"neighbours": "9 Mo at a mean 2.90 Å"}, "guest_to_neighbours_A": {"Mo": [2.59, 2.59, 2.59, 2.59, 2.91, 3.07, 3.07, 3.11, 3.17]}, "largest_move_of_the_host_A": 0.1, "guest_Bader_charge_e": -0.76, "change_in_work_function_eV": 0.03, "segregation_energy_eV": -1.22}, "change_in_work_of_separation_eV_per_guest": {"r²SCAN": -0.32, "PBEsol": -0.31, "RPBE": -0.34}, "at_this_coverage": {"r²SCAN": {"J_m2": -0.07, "percent_of_the_clean_work": -1.4}}, "agreement": "The methods agree on the sign. In r²SCAN, PBEsol and RPBE it lowers the work of separation of the boundary. They span 0.03 eV, or 9% of the largest."}, "with_the_guest_left_where_that_cut_finds_it": {"form": "in place of Mo, in the outermost plane of a face", "r²SCAN": {"site_without_the_guest": {"neighbours": "5 Mo at a mean 2.65 Å"}, "guest_to_neighbours_A": {"Mo": [2.54, 2.54, 2.58, 2.58, 2.81, 3.12, 3.12, 3.14]}, "largest_move_of_the_host_A": 0.08, "guest_Bader_charge_e": -0.8, "change_in_work_function_eV": 0.06, "segregation_energy_eV": -1.11}, "change_in_work_of_separation_eV_per_guest": {"r²SCAN": -0.21, "PBEsol": -0.21, "RPBE": -0.26}, "at_this_coverage": {"r²SCAN": {"J_m2": -0.04, "percent_of_the_clean_work": -0.9}}, "agreement": "The methods agree on the sign. In r²SCAN, PBEsol and RPBE it lowers the work of this parting, which isn't the easiest. They span 0.05 eV, or 19% of the largest."}}, "structure": {"about": "The lowest form at the boundary, relaxed in r²SCAN, in Å, from the guest outwards. The boundary is normal to z.", "cell": [[4.726, 8.033, 0.0], [-4.726, 8.033, 0.0], [0.0, 0.0, 26.383]], "atoms": "Ru 0.00 0.00 0.00; Mo 0.01 -0.07 2.52; Mo -1.57 -1.89 -0.82; Mo 1.57 -1.89 -0.82; Mo -1.58 1.29 -1.63; Mo 1.58 1.29 -1.63; Mo -1.57 1.81 1.34; Mo 1.59 1.81 1.34; Mo 0.00 -0.60 -2.82; Mo 3.12 -0.03 0.08; Mo -3.13 -0.03 0.08; Mo 0.00 3.16 -0.27; Mo 0.00 -3.09 1.30; Mo -3.16 -0.04 2.61; Mo 3.18 -0.04 2.61; Mo 0.00 -3.66 -2.10; Mo 0.00 2.52 -3.39; Mo -3.14 -0.60 -2.82; Mo 3.15 -0.60 -2.82; Mo -1.56 -1.88 3.53; Mo 1.58 -1.88 3.53; Mo 0.01 3.15 2.94; Mo -1.55 1.26 4.30; Mo 1.57 1.26 4.30; Mo -1.57 -2.43 -3.98; Mo 1.58 -2.43 -3.98; Mo -1.57 0.66 -4.64; Mo 1.58 0.66 -4.64; Mo -1.57 4.37 -2.11; Mo 1.58 4.37 -2.11; Mo -1.57 -4.87 -0.27; Mo 1.58 -4.87 -0.27; Mo -3.15 2.53 -3.41; Mo 3.16 2.53 -3.41; Mo -1.57 4.95 1.31; Mo 1.58 4.95 1.31; Mo 0.01 -0.61 5.49; Mo -1.56 -4.86 2.94; Mo 1.58 -4.86 2.94; Mo 0.00 -1.20 -5.85; Mo 0.01 -3.67 4.79; Mo 0.00 6.16 -0.84; Mo -3.14 -0.61 5.51; Mo 0.01 -6.23 1.34; Mo 3.16 -0.61 5.51; Mo 0.01 2.51 6.07; Mo -1.57 3.75 -5.25; Mo 1.58 3.75 -5.25; Mo -1.57 4.35 4.79; Mo 1.58 4.35 4.79; Mo -3.15 -1.20 -5.86; Mo 3.15 -1.20 -5.86; Mo 0.00 -4.29 -5.25; Mo 0.00 1.89 -6.52; Mo 0.00 5.60 -3.98; Mo 0.00 -6.75 -1.63; Mo 0.01 6.13 3.53; Mo -1.57 -2.45 6.67; Mo 1.58 -2.45 6.67; Mo -3.14 2.51 6.08; Mo 3.16 2.51 6.08; Mo -3.15 1.89 -6.52; Mo 3.15 1.89 -6.52; Mo -1.57 0.65 7.32; Mo 1.58 0.65 7.32; Mo -1.57 0.06 -7.68; Mo 1.58 0.06 -7.68; Mo -1.57 -3.06 -7.11; Mo 1.58 -3.06 -7.11; Mo 0.01 -6.75 4.32; Mo 0.01 -1.21 8.54; Mo 0.00 4.97 -7.11; Mo 0.01 5.59 6.67; Mo 0.00 -7.38 -4.65; Mo -1.57 3.74 7.93; Mo 1.58 3.74 7.93; Mo 0.01 -4.30 7.93; Mo 0.00 -1.83 -8.87; Mo -1.57 3.12 -8.39; Mo 1.58 3.12 -8.39; Mo -3.14 -1.21 8.54; Mo 3.16 -1.21 8.54; Mo 0.01 1.88 9.20; Mo -3.15 -1.83 -8.87; Mo 3.15 -1.83 -8.87; Mo 0.00 -4.91 -8.39; Mo 0.00 1.34 -9.66; Mo -3.14 1.89 9.20; Mo 3.16 1.89 9.20; Mo -3.15 1.34 -9.66; Mo 3.16 1.34 -9.66; Mo -1.57 -3.07 9.79; Mo 1.58 -3.07 9.79; Mo 0.01 -7.38 7.33; Mo -1.57 0.05 10.36; Mo 1.58 0.05 10.36; Mo -1.57 -0.51 -10.58; Mo 1.58 -0.51 -10.58; Mo 0.01 4.96 9.79; Mo -1.57 -3.71 -10.25; Mo 1.58 -3.71 -10.25; Mo 0.00 -7.98 -7.68; Mo 0.00 4.32 -10.25; Mo -1.57 3.12 11.07; Mo 1.58 3.12 11.07; Mo 0.01 -1.83 11.55; Mo 0.00 -2.35 -11.85; Mo -3.14 -1.83 11.55; Mo 3.16 -1.83 11.55; Mo 0.01 -4.92 11.08; Mo -1.57 2.53 -11.85; Mo 1.58 2.53 -11.85; Mo 0.01 1.34 12.34; Mo -3.15 -2.35 -11.85; Mo 3.16 -2.35 -11.85; Mo -3.15 1.34 12.34; Mo 3.16 1.34 12.34; Mo 0.00 7.52 -10.58; Mo 0.00 -5.50 -11.85; Mo 0.01 -7.98 10.36; Mo -1.57 -0.51 -13.12; Mo 1.58 -0.51 -13.12; Mo -1.57 -3.71 12.93; Mo 1.58 -3.71 12.93; Mo 0.00 4.32 12.93; Mo 0.00 7.52 -13.12"}, "run_times": ["relaxations with the learned potential PET-MAD, which propose the guest's sites, 3 runs (126 to 128 atoms): 66 to 235 s each on 16 vCPUs (AMD EPYC, Intel Xeon).", "r²SCAN relaxation, 13 runs (126 to 129 atoms): 177 to 1,973 s each on 8 vCPUs (AMD EPYC, Intel Xeon).", "r²SCAN single point, with a search for lower electronic states, in the DFT code, 7 runs (126 to 128 atoms): 340 to 2,125 s each on 16 vCPUs (AMD EPYC, Intel Xeon).", "r²SCAN single point, with a search for lower electronic states, in the DFT code, 3 runs (126 to 128 atoms): 40 to 65 s each on one H200.", "PBEsol stresses of the perfect crystal, for its lattice, in the DFT code (1 atoms): 5 s on 16 vCPUs (AMD EPYC).", "PBEsol single point, with a search for lower electronic states, in the DFT code, 2 runs (128 atoms): 25 to 27 s each on one H200.", "RPBE stresses of the perfect crystal, for its lattice, in the DFT code (1 atoms): 4 s on 16 vCPUs (AMD EPYC).", "RPBE single point, with a search for lower electronic states, in the DFT code, 2 runs (128 atoms): 15 to 18 s each on one H200.", "PBEsol single point, with a search for lower electronic states, in the DFT code, 5 runs (126 atoms): 22 to 30 s each on one H100.", "RPBE single point, with a search for lower electronic states, in the DFT code, 5 runs (126 atoms): 23 to 43 s each on one H100.", "r²SCAN relaxation (126 atoms): 16 s on one H200.", "r²SCAN relaxation, 4 runs (126 to 127 atoms): 20 to 25 s each on one H100.", "r²SCAN single point, with a search for lower electronic states, in the DFT code, 2 runs (126 atoms): 72 to 75 s each on one H100."]}